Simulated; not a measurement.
{"material": "F-43m GaP(110) on Im-3 IrP₃(110)", "family": "junctions of semiconductors and insulators", "design": {"substrate": "IrP3", "film": "GaP", "fit": 1}, "method": "One abrupt interface between two stoichiometric slabs in vacuum, at 0 K, with the film strained to the substrate. Indices are on the axes of each space group's standard setting. Each crystal was relaxed beforehand in r²SCAN+rVV10 in VASP. The learned potential PET-MAD ranked its faces and endings, and with D3 chose the arrangement, and but for magnetic metals and some other magnets set the film's thinning and inner displacements and each slab's far face, which DFT holds as they are. r²SCAN+rVV10 in our DFT code (PAW, 480 eV, dipole correction) relaxed up to 6 Å on each side of the interface, and the same atoms of each slab alone, for up to three pairs of endings. The values are those of the pair with the highest work of separation less the cost of its two cuts, which is the potential's less what the bare slabs gain in DFT. Band edges are those of the unstrained bulk crystals in HSE06, plus any spin–orbit shift from r²SCAN in VASP, lined up by the atoms' potentials in each slab's middle, and followed to the interface along any field there.", "check_against_measurements": {"summary": "The valence offsets were compared with published measurements on 103 pairs, whatever face was measured, and the conduction offsets on 40, many of them derived from measured gaps. They were 0.91 and 0.93 eV off (root mean square). Half of the valence offsets were within 0.38 eV, but 19 missed by over 1 eV, and the worst by 3.9 eV. Sorted afterwards, those with a face that is said to be made neutral by a partly filled plane, or with a warning of a field, did no better than predicting no change, and those with a gap of over 6 eV were about 1.2 eV off. The work and the dipole are unchecked. About a fifth of the library was added after this comparison: most of its magnets, ordered alloys and semimetals, every crystal of over 24 atoms, and those with Pr, Nd or a noble gas.", "properties": {"valence offset": {"bar": "missed, with a mean error in a change of 0.92 eV, against a bar of 0.35 and 1.76 for predicting no change", "least_change_taken_as_resolved": "0.95 eV"}, "conduction offset": {"bar": "missed, with a mean error in a change of 0.70 eV, against a bar of 0.35 and 1.42 for predicting no change", "least_change_taken_as_resolved": "0.95 eV"}}}, "known_limit": "An outer plane is only partly filled on IrP₃(110) (which keeps Ir of a plane of Ir₂). Such a face's bare levels may be far from a real surface's, and so may the line-up where the crystals hardly bond. The comparison with measurements didn't count these among its partly filled polar planes. Our DFT code often warns that a k-mesh, which is shifted off Γ, lacks the crystal's symmetry. For 107 bulk crystals with that warning, the HSE06 gaps were within 0.1 eV of VASP's. Its effect on the slabs is untested.", "warnings": ["Nothing tests whether the two crystals would react, or whether this interface could be grown. Other faces, endings or oxygen contents can give very different values."], "caution": "Some of these results are doubtful; see the notes after them.", "substrate": {"formula": "IrP3", "space_group": "Im-3", "lattice_lengths_A": [8.019, 8.019, 8.019], "face": "(110)", "cells_in_the_ending": 1, "outer_planes_before_relaxing": "Ir, P₂ at 0.8 Å, P at 1.2 Å, P₂ at 2.0 Å", "hse06_gap_eV": 0.7, "r2scan_rvv10_gap_without_spin_orbit_coupling_eV": 0.28, "spin_orbit_coupling_included": true, "bare_ionisation_energy_eV": 4.07, "bare_electron_affinity_eV": 3.37}, "film": {"formula": "GaP", "space_group": "F-43m", "lattice_lengths_A": [5.434, 5.434, 5.434], "face": "(110)", "cells_in_the_ending": 1, "outer_planes_before_relaxing": "GaP, GaP at 1.9 Å", "note": "The lattice lengths are the unstrained crystal's, and the bare levels the strained film's.", "hse06_gap_eV": 2.21, "r2scan_rvv10_gap_without_spin_orbit_coupling_eV": 1.79, "spin_orbit_coupling_included": true, "bare_ionisation_energy_eV": 5.86, "bare_electron_affinity_eV": 3.65}, "fit": "2 cells of GaP(110) on 1 of IrP₃(110), with [1-12] along [1-1-1], in 45.5 Å² and 104 atoms; the film is strained by +4.3% and +4.3% in the plane and −1.9% along its normal", "values": {"valence_offset_eV": -1.55, "conduction_offset_eV": -0.03, "work_of_separation_J_per_m2": 1.91, "shortest_distance_across_A": 2.18, "interface_dipole_eV": 0.25, "alignment": "between types I and II, as the two conduction edges are nearly level"}, "standard_errors": {}, "definitions": {"valence_offset_eV": "The film's valence edge less the substrate's.", "conduction_offset_eV": "The film's conduction edge less the substrate's.", "work_of_separation_J_per_m2": "The energy to part the interface into two relaxed slabs, with the film still strained.", "shortest_distance_across_A": "The shortest distance between an atom of the substrate and one of the film.", "interface_dipole_eV": "How far joining raises the film's levels against the substrate's, from where a common vacuum level puts them."}, "search": ["the learned potential PET-MAD, with D3's dispersion, relaxed 32 placings, and has a work of separation of 1.96 J/m² for this one", "IrP₃ ends, before relaxing and in one cell of its face, in Ir, P₂ at 0.8 Å, P at 1.2 Å, P₂ at 2.0 Å", "GaP ends, before relaxing and in one cell of its face, in GaP, GaP at 1.9 Å"], "other_endings": [], "bonding": "shortest distance across 2.18 Å (P–P, the film's atom first); contacts within 1.17 times their covalent radii and 0.7 Å of both atoms' shortest: P–P 4.4 per nm² at 2.18–2.25 Å, P–Ir 2.2 per nm² at 2.34 Å, Ga–Ir 4.4 per nm² at 2.46–2.66 Å, Ga–P 4.4 per nm² at 2.50–2.52 Å", "structure": {"cell_A": [[6.945, 0.0, 0.0], [-2.315, 6.548, 0.0], [0.0, 0.0, 53.76]], "symbols": "Ir P P P P P P Ir Ir P P P P P P Ir Ir P P P P P P Ir Ir P P P P P P Ir Ir P P P P P P Ir Ir P P P P P P Ir Ir P P P P P P Ir Ir P P P P P P Ir Ga P Ga P Ga P Ga P Ga P Ga P Ga P Ga P Ga P Ga P Ga P Ga P Ga P Ga P Ga P Ga P Ga P Ga P Ga P Ga P", "substrate_atoms": 64, "positions_from_the_learned_potential_A": [[3.53, 0.06, 6.7], [2.43, 1.9, 7.24], [4.02, 3.4, 7.32], [0.11, 4.9, 7.64], [4.7, 0.25, 8.52], [5.78, 2.18, 8.51], [-1.26, 5.83, 9.17], [3.53, 4.89, 9.27], [1.16, 1.66, 9.23], [1.38, 3.98, 9.31], [4.55, 3.04, 10.18], [3.26, 1.21, 10.13], [0.05, 4.88, 10.87], [0.03, 1.42, 11.3], [3.32, 6.04, 11.3], [-1.16, 3.27, 12.11], [3.47, -0.0, 12.11], [4.6, 5.14, 12.9], [1.32, 0.5, 12.9], [4.6, 1.66, 13.33], [0.03, 3.52, 14.12], [1.32, 5.34, 14.12], [3.31, 2.57, 14.91], [1.16, 1.64, 14.94], [3.47, 4.91, 14.94], [5.95, 0.7, 14.98], [-0.03, 6.3, 15.77], [-1.32, 4.48, 15.77], [4.66, 1.62, 16.56], [2.35, 4.68, 16.99], [1.0, 2.78, 16.99], [3.47, -0.0, 17.78], [-1.16, 3.27, 17.78], [2.28, 1.86, 18.57], [3.63, 3.77, 18.57], [-0.03, 4.93, 19.0], [4.66, 0.25, 19.79], [5.95, 2.07, 19.79], [-1.32, 5.84, 20.58], [3.47, 4.91, 20.61], [1.16, 1.64, 20.61], [1.32, 3.98, 20.65], [4.6, 3.02, 21.44], [3.31, 1.2, 21.44], [0.03, 4.89, 22.23], [0.03, 1.41, 22.66], [3.31, 6.05, 22.66], [-1.16, 3.27, 23.45], [3.48, 0.0, 23.44], [4.59, 5.13, 24.25], [1.33, 0.5, 24.24], [4.6, 1.66, 24.67], [0.06, 3.51, 25.43], [1.34, 5.34, 25.44], [3.31, 2.59, 26.24], [1.18, 1.63, 26.28], [3.46, 4.92, 26.32], [5.96, 0.71, 26.36], [0.02, 6.29, 27.03], [-1.29, 4.51, 27.02], [4.69, 1.73, 27.84], [2.39, 4.59, 28.48], [1.06, 2.62, 28.4], [-1.06, 3.46, 28.96], [0.5, 2.31, 46.48], [0.75, 4.6, 47.06], [-0.34, 5.37, 45.09], [2.01, 1.25, 45.04], [0.81, 2.1, 43.13], [0.83, 4.54, 43.16], [-0.34, 5.37, 41.27], [2.01, 1.26, 41.27], [0.82, 2.1, 39.38], [0.85, 4.53, 39.38], [-0.34, 5.37, 37.5], [2.01, 1.26, 37.5], [0.82, 2.1, 35.61], [0.85, 4.53, 35.61], [-0.33, 5.38, 33.71], [2.0, 1.26, 33.73], [0.78, 2.15, 31.89], [0.84, 4.58, 31.8], [0.3, 5.47, 29.49], [1.87, 1.25, 30.0], [2.82, 5.59, 46.48], [5.38, 1.32, 47.06], [4.29, 2.1, 45.09], [4.33, 4.52, 45.04], [3.13, 5.38, 43.13], [5.46, 1.27, 43.16], [4.29, 2.1, 41.27], [4.32, 4.53, 41.27], [3.13, 5.37, 39.38], [5.48, 1.26, 39.38], [4.29, 2.1, 37.5], [4.32, 4.53, 37.5], [3.13, 5.37, 35.61], [5.48, 1.26, 35.61], [4.27, 2.09, 33.76], [4.36, 4.51, 33.75], [3.11, 5.32, 31.94], [5.48, 1.2, 31.9], [4.06, 1.98, 30.22], [3.94, 4.36, 29.96]], "relaxed_positions_A": [[3.53, 0.06, 6.7], [2.43, 1.9, 7.24], [4.02, 3.4, 7.32], [0.11, 4.9, 7.64], [4.7, 0.25, 8.52], [5.78, 2.18, 8.51], [-1.26, 5.83, 9.17], [3.53, 4.89, 9.27], [1.16, 1.66, 9.23], [1.38, 3.98, 9.31], [4.55, 3.04, 10.18], [3.26, 1.21, 10.13], [0.05, 4.88, 10.87], [0.03, 1.42, 11.3], [3.32, 6.04, 11.3], [-1.16, 3.27, 12.11], [3.47, 0.0, 12.11], [4.6, 5.14, 12.9], [1.32, 0.5, 12.9], [4.6, 1.66, 13.33], [0.03, 3.52, 14.12], [1.32, 5.34, 14.12], [3.31, 2.57, 14.91], [1.16, 1.64, 14.94], [3.47, 4.91, 14.94], [5.95, 0.7, 14.98], [-0.03, 6.3, 15.77], [-1.32, 4.48, 15.77], [4.66, 1.62, 16.56], [2.35, 4.68, 16.99], [1.0, 2.78, 16.99], [3.47, 0.0, 17.78], [-1.16, 3.27, 17.78], [2.28, 1.86, 18.57], [3.63, 3.77, 18.57], [-0.03, 4.93, 19.0], [4.66, 0.25, 19.79], [5.95, 2.07, 19.79], [-1.32, 5.84, 20.58], [3.47, 4.91, 20.61], [1.16, 1.64, 20.61], [1.32, 3.98, 20.65], [4.6, 3.02, 21.44], [3.31, 1.2, 21.44], [0.03, 4.89, 22.23], [0.03, 1.41, 22.66], [3.31, 6.05, 22.66], [-1.16, 3.27, 23.45], [3.47, -0.0, 23.45], [4.58, 5.13, 24.25], [1.31, 0.49, 24.25], [4.59, 1.65, 24.68], [0.07, 3.48, 25.43], [1.32, 5.32, 25.45], [3.3, 2.58, 26.25], [1.17, 1.61, 26.29], [3.45, 4.91, 26.31], [5.94, 0.71, 26.36], [-0.01, 6.26, 27.05], [-1.29, 4.48, 26.99], [4.67, 1.74, 27.84], [2.42, 4.58, 28.5], [1.08, 2.62, 28.43], [-1.03, 3.46, 28.96], [0.62, 2.43, 46.54], [0.87, 4.71, 47.12], [-0.23, 5.49, 45.15], [2.13, 1.37, 45.1], [0.93, 2.22, 43.19], [0.95, 4.66, 43.22], [-0.22, 5.49, 41.33], [2.12, 1.38, 41.33], [0.93, 2.22, 39.44], [0.96, 4.65, 39.44], [-0.22, 5.49, 37.56], [2.12, 1.38, 37.56], [0.93, 2.22, 35.67], [0.96, 4.65, 35.67], [-0.2, 5.51, 33.78], [2.09, 1.39, 33.78], [0.86, 2.29, 31.93], [1.01, 4.72, 31.91], [0.32, 5.4, 29.65], [1.88, 1.28, 30.05], [2.93, 5.71, 46.54], [5.5, 1.44, 47.12], [4.4, 2.22, 45.15], [4.45, 4.64, 45.1], [3.24, 5.5, 43.19], [5.58, 1.39, 43.22], [4.41, 2.22, 41.33], [4.44, 4.65, 41.33], [3.25, 5.49, 39.44], [5.59, 1.38, 39.44], [4.41, 2.22, 37.56], [4.44, 4.65, 37.56], [3.25, 5.49, 35.67], [5.59, 1.38, 35.67], [4.38, 2.21, 33.8], [4.49, 4.63, 33.8], [3.26, 5.44, 31.98], [5.56, 1.33, 31.91], [4.06, 2.05, 30.25], [4.02, 4.42, 29.96]], "largest_force_eV_per_A": 0.078}, "notes_on_the_results": {"warnings": ["Alone, the slab of IrP₃ has states deep in its gap, as a face that isn't fully reconstructed does. Its bare levels, the dipole and the work may therefore be far from a real surface's."]}, "run_times": ["structure search with the learned potential PET-MAD and D3 (104 atoms): 165 s on 16 vCPUs (AMD EPYC).", "r²SCAN+rVV10 potentials and edges of a bulk crystal in our DFT code, 2 runs (2 to 16 atoms): 3 to 5 s each on 16 vCPUs (AMD EPYC).", "HSE06 band edges of a bulk crystal in our DFT code, 2 runs (2 to 16 atoms): 8 to 12 s each on 16 vCPUs (AMD EPYC, Intel Xeon).", "r²SCAN+rVV10 relaxation of a slab in our DFT code, 3 runs (40 to 104 atoms): 24 to 336 s each on 16 vCPUs (AMD EPYC, Intel Xeon).", "r²SCAN+rVV10 single point of a slab in our DFT code, 3 runs (40 to 104 atoms): 22 to 202 s each on 16 vCPUs (Intel Xeon)."]}